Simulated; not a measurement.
{"series": "Thermal ALD on δ-Ni₂Si(100) with Si3H8", "what_changes": "the metal's precursor", "about": "These values are gathered from the members' own records, and the series may have further members that aren't given here. A pair of members is compared in the methods that have both. The methods disagree on it if two put it in opposite orders, each by more than any stated margin, and it's otherwise too close to tell if one is within that margin. Signs are counted likewise. A percentage is null where the mean size is within the margin. Agreement between methods doesn't show that they're right.", "quantities": [{"quantity": "the lowest temperature at which the precursor by itself goes on depositing its metal, or a carbide, nitride, oxide or phosphide of it, in K", "methods_and_checks": ["Our own mean-field simulations of thermal ALD on one face of the film, every 25 °C from 50 to 650 °C, with rate constants from plane-wave DFT: rev-vdW-DF2's structures and vibrations, and each functional's single points. Doses are 10 Pa of the precursor for 2 s and 100 Pa of each co-reactant for 10 s. optB88-vdW is close kin to rev-vdW-DF2, and RPBE has no dispersion, which can give a molecule a false barrier to landing. The model has only the film's own surface and buries free carbon only where a quantity says so, so it can miss the decomposition that ends a real window. It assumes that by-products never return, so that an uphill cycle can run, that a dose of Si or B limits itself, and that just one layer of a compound film can react in a cycle, and mixes freely. It also assumes that H and a co-reactant's own species don't crowd the precursor's, though in DFT's layers they do. Many windows rest on that, so a note gives rev-vdW-DF2's value with shared crowding where it differs. Each cycle has its own list of steps, whose choice can change a carbon-bearing precursor's growth hundreds of times, and decide whether there is any. A full layer can jam, since a step's products need their whole size in it, which can give a false lack of growth. Growth can be very sensitive to those sizes: making one residue 7% smaller cut one cycle's a hundredfold, and giving fragments that differ only in H their own sizes, in place of one, moved some onsets by over 200 K, in several functionals alike. Growth counts as the film's where it's near its composition, the precursor doesn't go on depositing with its residues, and no one foreign solid stays favoured, with over one atom a nm² of its foreign elements on the face, through all the doses (in unlimited growth, the precursor's) of the last cycle, or of most of the last ones where they swing. One usually is after some dose, so a real film may be impure. Growth doesn't count as self-limited where a longer dose of the precursor, or of a co-reactant with Al or Zn, was found to raise the deposit steeply, to several layers. All four functionals put every checked deposition from a halide, a carbonyl or RuO4 too far uphill, by about half of its enthalpy's mean size, so a lack of growth, or etching, may be false even where they agree. This model missed our pass mark against published processes (70% of each outcome right, and temperatures within 50 K, better than guessing their median and 75% in order). So did an earlier version, whose cases guided its changes. It ran at its own doses, on flat faces, and is fitted to no case, but wasn't built blind to any. Growth counted, self-limited or not, at any temperature that the paper tried, unless one foreign solid stayed favoured. The figures are rev-vdW-DF2's. Its new cases are too few for a pass. Of 6 processes that grew the metal, it grew it in 3, but all of those are just old cases with one more dose. In 6 that grew an oxide or a nitride, it grew no metal, but nothing else either. For 7 precursors, its temperatures of decomposition were a mean 219 K from the published ones (42% of the absolute temperature; +162 K with its sign), or 120 K (23%; +40 K) if their carbon can become graphite, against 85 K for guessing their median. Many of the published ones are only upper bounds, and one is disputed. On the old cases, which are no test of the changes, it grew the metal in 19 of the 24 that did (RPBE in 4, and rev-vdW-DF2 in 2 if every adsorbate crowds every other), and wrongly in 3 of the 11 that didn't. It was off by 78 K (16%; +58 K) in 18 lowest reported temperatures of growth, against 47 K for guessing, and by 267 K (50%; +255 K) in 8 of decomposition, or 126 K (24%; +37 K) with graphite, against 86 K. Temperatures outside 50 to 650 °C count as those ends, and without graphite 9 of the 15 precursors didn't decompose below 650 °C. Most of the processes that grew the metal burn the ligands of Ru, Rh or Ir, and none confirms the model's growth from a chloride, or of a silicide or an aluminide. The model also missed our pass mark on published processes for Co, Cu, Ni, Pt, W and four nitrides, with no silicide or aluminide among them. They were listed beforehand, but the model was then changed after runs on closely related cycles, and a few weren't calculated. In rev-vdW-DF2 it grew the metal in 13 of 15 that did (7 if every adsorbate crowds every other, and 4 in RPBE), though two of those were only a Cu precursor's own decomposition. The count stayed at 13 until more of nitrogen's steps were added, which made it 14, but that came after these results had been seen, so the gain is no test. It grew the metal in just 2 of 12 more that had been set aside as poorer tests. It grew a conducting nitride in 2 of 10 that did, and only from 450 °C. Of 28 that gave an oxide, another nitride or nothing, it wrongly grew the conductor in 11 (4 with that crowding), and nothing in 14. With O₂ or O₃ as the only co-reactant, all 12 processes of Co, Cu, Ni and W really gave oxides, but it gave the metal in 7. It was off by a mean 122 K (23% of the absolute temperature; +89 K with its sign) in 11 lowest reported temperatures of growth, most of all on the nitrides, against 79 K for guessing their median. In 11 temperatures of decomposition, many only bounds and none on Cu or Ni, it was off by 264 K (51%; +264 K), or 135 K (26%; +84 K) with graphite, against 66 K. Those figures count as 650 °C the 2 that didn't grow below that, and the 7 that didn't decompose (1 with graphite)."], "members": [{"member": "Ni(CH2CHCH2)2", "note": "With shared crowding, 323 K. Any metal from the precursor by itself grows at this compound face's rates, though it would soon cover the face, so such growth may be false. As the precursor lands, a ligand already lets go of much of its hold on the metal, so its binding includes that, and its first barriers aren't those of the whole molecule. Whether a search finds such a form is partly chance, and can make similar precursors' binding differ by over 2 eV. The precursor's carbon has no sink in the model's main runs, so any that stays shuts the face, and limits the growth by assumption. A lack of deposition by the precursor alone, or a window's upper end, is therefore no sign that it's stable. In the other limit, if its carbon can also become graphite with no barrier, which may be too easy, the precursor alone first goes on depositing at 125 °C in rev-vdW-DF2. Only bare C atoms and chains become graphite, so any other fragments can jam the face, and delay that by over 100 K.", "rev-vdW-DF2": 398.0, "r²SCAN+rVV10": 423.0, "optB88-vdW": 398.0, "RPBE": 373.0}, {"member": "Ni(CH2CHCH2)Cp", "note": "No temperature can be given in rev-vdW-DF2, optB88-vdW and RPBE. With shared crowding, 673 K. Any metal from the precursor by itself grows at this compound face's rates, though it would soon cover the face, so such growth may be false. As the precursor lands, a ligand already lets go of much of its hold on the metal, so its binding includes that, and its first barriers aren't those of the whole molecule. Whether a search finds such a form is partly chance, and can make similar precursors' binding differ by over 2 eV. The precursor's carbon has no sink in the model's main runs, so any that stays shuts the face, and limits the growth by assumption. A lack of deposition by the precursor alone, or a window's upper end, is therefore no sign that it's stable. In the other limit, if its carbon can also become graphite with no barrier, which may be too easy, the precursor alone first goes on depositing at 475 °C in rev-vdW-DF2. Only bare C atoms and chains become graphite, so any other fragments can jam the face, and delay that by over 100 K.", "r²SCAN+rVV10": 873.0}, {"member": "Ni(CO)4", "note": "Perhaps lower in rev-vdW-DF2, r²SCAN+rVV10, optB88-vdW and RPBE. Any metal from the precursor by itself grows at this compound face's rates, though it would soon cover the face, so such growth may be false. The precursor's carbon has no sink in the model's main runs, so any that stays shuts the face, and limits the growth by assumption. A lack of deposition by the precursor alone, or a window's upper end, is therefore no sign that it's stable. In the other limit, if its carbon can also become graphite with no barrier, which may be too easy, the precursor alone first goes on depositing at 50 °C in rev-vdW-DF2. Only bare C atoms and chains become graphite, so any other fragments can jam the face, and delay that by over 100 K.", "rev-vdW-DF2": 323.0, "r²SCAN+rVV10": 323.0, "optB88-vdW": 323.0, "RPBE": 323.0}, {"member": "Ni(EtCp)2", "note": "No temperature can be given in r²SCAN+rVV10 and RPBE. Any metal from the precursor by itself grows at this compound face's rates, though it would soon cover the face, so such growth may be false. At 600 to 625 °C in rev-vdW-DF2 the deposit rises in step with the precursor's dose, though the precursor alone deposits almost nothing. That run has only the shared steps, and may crowd the precursor's own O, N or Si differently, so either result may be false. The precursor's carbon has no sink in the model's main runs, so any that stays shuts the face, and limits the growth by assumption. A lack of deposition by the precursor alone, or a window's upper end, is therefore no sign that it's stable. In the other limit, if its carbon can also become graphite with no barrier, which may be too easy, the precursor alone first goes on depositing at 225 °C in rev-vdW-DF2. Only bare C atoms and chains become graphite, so any other fragments can jam the face, and delay that by over 100 K.", "rev-vdW-DF2": 498.0, "optB88-vdW": 498.0}, {"member": "Ni(Me-amd)2", "note": "Perhaps lower in rev-vdW-DF2, r²SCAN+rVV10, optB88-vdW and RPBE. Any metal from the precursor by itself grows at this compound face's rates, though it would soon cover the face, so such growth may be false. As the precursor lands, a ligand already lets go of much of its hold on the metal, so its binding includes that, and its first barriers aren't those of the whole molecule. Whether a search finds such a form is partly chance, and can make similar precursors' binding differ by over 2 eV. The precursor's carbon has no sink in the model's main runs, so any that stays shuts the face, and limits the growth by assumption. A lack of deposition by the precursor alone, or a window's upper end, is therefore no sign that it's stable. In the other limit, if its carbon can also become graphite with no barrier, which may be too easy, the precursor alone first goes on depositing at 50 °C in rev-vdW-DF2. Only bare C atoms and chains become graphite, so any other fragments can jam the face, and delay that by over 100 K.", "rev-vdW-DF2": 323.0, "r²SCAN+rVV10": 323.0, "optB88-vdW": 323.0, "RPBE": 323.0}, {"member": "Ni(PF3)4", "note": "None up to 923 K in RPBE. Perhaps lower in r²SCAN+rVV10. Any metal from the precursor by itself grows at this compound face's rates, though it would soon cover the face, so such growth may be false.", "rev-vdW-DF2": 348.0, "r²SCAN+rVV10": 323.0, "optB88-vdW": 348.0}, {"member": "Ni(dmap)2", "note": "No temperature can be given in RPBE. With shared crowding, 323 K. Any metal from the precursor by itself grows at this compound face's rates, though it would soon cover the face, so such growth may be false. The precursor's carbon has no sink in the model's main runs, so any that stays shuts the face, and limits the growth by assumption. A lack of deposition by the precursor alone, or a window's upper end, is therefore no sign that it's stable. In the other limit, if its carbon can also become graphite with no barrier, which may be too easy, the precursor alone first goes on depositing at 425 °C in rev-vdW-DF2. Only bare C atoms and chains become graphite, so any other fragments can jam the face, and delay that by over 100 K.", "rev-vdW-DF2": 698.0, "r²SCAN+rVV10": 748.0, "optB88-vdW": 723.0}, {"member": "Ni(iPr-amd)2", "note": "No temperature can be given in RPBE. Perhaps lower in optB88-vdW. With shared crowding, 323 K. Any metal from the precursor by itself grows at this compound face's rates, though it would soon cover the face, so such growth may be false. At 50 °C in rev-vdW-DF2 the deposit rises in step with the precursor's dose, though the precursor alone deposits almost nothing. That run has only the shared steps, and may crowd the precursor's own O, N or Si differently, so either result may be false. The precursor's carbon has no sink in the model's main runs, so any that stays shuts the face, and limits the growth by assumption. A lack of deposition by the precursor alone, or a window's upper end, is therefore no sign that it's stable. In the other limit, if its carbon can also become graphite with no barrier, which may be too easy, the precursor alone first goes on depositing at 200 °C in rev-vdW-DF2. Only bare C atoms and chains become graphite, so any other fragments can jam the face, and delay that by over 100 K.", "rev-vdW-DF2": 473.0, "r²SCAN+rVV10": 548.0, "optB88-vdW": 323.0}, {"member": "Ni(iPr-dad)2", "note": "No temperature can be given in RPBE. With shared crowding, 523 K. Any metal from the precursor by itself grows at this compound face's rates, though it would soon cover the face, so such growth may be false. At 250 to 275 °C in optB88-vdW the deposit rises in step with the precursor's dose, though the precursor alone deposits almost nothing. That run has only the shared steps, and may crowd the precursor's own O, N or Si differently, so either result may be false. The precursor's carbon has no sink in the model's main runs, so any that stays shuts the face, and limits the growth by assumption. A lack of deposition by the precursor alone, or a window's upper end, is therefore no sign that it's stable. In the other limit, if its carbon can also become graphite with no barrier, which may be too easy, the precursor alone first goes on depositing at 225 °C in rev-vdW-DF2. Only bare C atoms and chains become graphite, so any other fragments can jam the face, and delay that by over 100 K.", "rev-vdW-DF2": 498.0, "r²SCAN+rVV10": 548.0, "optB88-vdW": 473.0}, {"member": "Ni(tmeda)Cl2", "note": "With shared crowding, 673 K. Any metal from the precursor by itself grows at this compound face's rates, though it would soon cover the face, so such growth may be false. The precursor's carbon has no sink in the model's main runs, so any that stays shuts the face, and limits the growth by assumption. A lack of deposition by the precursor alone, or a window's upper end, is therefore no sign that it's stable. In the other limit, if its carbon can also become graphite with no barrier, which may be too easy, the precursor alone first goes on depositing at 350 °C in rev-vdW-DF2. Only bare C atoms and chains become graphite, so any other fragments can jam the face, and delay that by over 100 K. NiCl2 leaves as fast as its vapour pressure in the model allows at 350 to 375 °C in r²SCAN+rVV10. That rate is an upper bound, and the pressure can be several powers of ten off, so any etching, onset or end of growth there is unsure. Each functional takes free Ni(tmeda)Cl2 at its own lowest spin, with 0 unpaired electrons in rev-vdW-DF2, but 2 in r²SCAN+rVV10 and 2 in RPBE. On the face they all began from rev-vdW-DF2's spin, so one that favours another may bind it too weakly, by up to several tenths of an eV.", "rev-vdW-DF2": 623.0, "r²SCAN+rVV10": 723.0, "optB88-vdW": 673.0, "RPBE": 848.0}, {"member": "NiCl2", "note": "For this halide the functionals may err downhill. rev-vdW-DF2's enthalpy of NiCl2(g) → Ni(s) + Cl2(g) at 25 °C is 0.29 eV, 63% under CCSD(T)'s 0.78 (which uses the metal's measured sublimation), and optB88-vdW's is near it. So their growth, above all by the precursor alone, may be false or begin too cold. Any metal from the precursor by itself grows at this compound face's rates, though it would soon cover the face, so such growth may be false. In rev-vdW-DF2 NiCl2's dose is over 10,000 times its vapour pressure at 50 to 275 °C, so it would probably just condense there. The model doesn't let it, so any growth there may be false.", "rev-vdW-DF2": 448.0, "r²SCAN+rVV10": 923.0, "optB88-vdW": 498.0, "RPBE": 898.0}, {"member": "NiCp(NO)", "note": "No temperature can be given in rev-vdW-DF2, r²SCAN+rVV10, optB88-vdW and RPBE. With shared crowding, 798 K. As the precursor lands, a ligand already lets go of much of its hold on the metal, so its binding includes that, and its first barriers aren't those of the whole molecule. Whether a search finds such a form is partly chance, and can make similar precursors' binding differ by over 2 eV. The precursor's carbon has no sink in the model's main runs, so any that stays shuts the face, and limits the growth by assumption. A lack of deposition by the precursor alone, or a window's upper end, is therefore no sign that it's stable. In the other limit, if its carbon can also become graphite with no barrier, which may be too easy, the precursor alone first goes on depositing at 475 °C in rev-vdW-DF2. Only bare C atoms and chains become graphite, so any other fragments can jam the face, and delay that by over 100 K."}, {"member": "NiCp2", "note": "No temperature can be given in rev-vdW-DF2, r²SCAN+rVV10, optB88-vdW and RPBE. With shared crowding, 798 K. The precursor's carbon has no sink in the model's main runs, so any that stays shuts the face, and limits the growth by assumption. A lack of deposition by the precursor alone, or a window's upper end, is therefore no sign that it's stable. In the other limit, if its carbon can also become graphite with no barrier, which may be too easy, the precursor alone first goes on depositing at 450 °C in rev-vdW-DF2. Only bare C atoms and chains become graphite, so any other fragments can jam the face, and delay that by over 100 K."}], "agreement": {"margin": 25.0, "all methods but RPBE": {"on_each_member's_sign": {"agree": 10, "disagree": 0}, "on_each_pair's_order": {"agree": 29, "disagree": 4, "too_close_to_tell": 12}}, "all methods": {"on_each_member's_sign": {"agree": 10, "disagree": 0}, "on_each_pair's_order": {"agree": 29, "disagree": 4, "too_close_to_tell": 12}}, "r²SCAN+rVV10 against rev-vdW-DF2": {"on_each_member's_sign": {"agree": 9, "disagree": 0}, "on_each_pair's_order": {"agree": 27, "disagree": 3, "too_close_to_tell": 6}, "mean_difference": 83.3, "mean_absolute_difference_as_percent_of_the_mean_size": 19.4, "mean_absolute_difference_in_changes_between_members_as_percent_of_their_mean_size": 89.2}, "optB88-vdW against rev-vdW-DF2": {"on_each_member's_sign": {"agree": 10, "disagree": 0}, "on_each_pair's_order": {"agree": 32, "disagree": 1, "too_close_to_tell": 12}, "mean_difference": -5.0, "mean_absolute_difference_as_percent_of_the_mean_size": 6.5, "mean_absolute_difference_in_changes_between_members_as_percent_of_their_mean_size": 37.4}, "RPBE against rev-vdW-DF2": {"on_each_member's_sign": {"agree": 5, "disagree": 0}, "on_each_pair's_order": {"agree": 8, "disagree": 1, "too_close_to_tell": 1}, "mean_difference": 130.0, "mean_absolute_difference_as_percent_of_the_mean_size": 33.1, "mean_absolute_difference_in_changes_between_members_as_percent_of_their_mean_size": 162.1}}}, {"quantity": "the lowest temperature at which one dose of the precursor by itself leaves a C atom a nm² in broken ligands, in K", "methods_and_checks": ["Our own mean-field simulations of thermal ALD on one face of the film, every 25 °C from 50 to 650 °C, with rate constants from plane-wave DFT: rev-vdW-DF2's structures and vibrations, and each functional's single points. Doses are 10 Pa of the precursor for 2 s and 100 Pa of each co-reactant for 10 s. optB88-vdW is close kin to rev-vdW-DF2, and RPBE has no dispersion, which can give a molecule a false barrier to landing. The model has only the film's own surface and buries free carbon only where a quantity says so, so it can miss the decomposition that ends a real window. It assumes that by-products never return, so that an uphill cycle can run, that a dose of Si or B limits itself, and that just one layer of a compound film can react in a cycle, and mixes freely. It also assumes that H and a co-reactant's own species don't crowd the precursor's, though in DFT's layers they do. Many windows rest on that, so a note gives rev-vdW-DF2's value with shared crowding where it differs. Each cycle has its own list of steps, whose choice can change a carbon-bearing precursor's growth hundreds of times, and decide whether there is any. A full layer can jam, since a step's products need their whole size in it, which can give a false lack of growth. Growth can be very sensitive to those sizes: making one residue 7% smaller cut one cycle's a hundredfold, and giving fragments that differ only in H their own sizes, in place of one, moved some onsets by over 200 K, in several functionals alike. Growth counts as the film's where it's near its composition, the precursor doesn't go on depositing with its residues, and no one foreign solid stays favoured, with over one atom a nm² of its foreign elements on the face, through all the doses (in unlimited growth, the precursor's) of the last cycle, or of most of the last ones where they swing. One usually is after some dose, so a real film may be impure. Growth doesn't count as self-limited where a longer dose of the precursor, or of a co-reactant with Al or Zn, was found to raise the deposit steeply, to several layers. All four functionals put every checked deposition from a halide, a carbonyl or RuO4 too far uphill, by about half of its enthalpy's mean size, so a lack of growth, or etching, may be false even where they agree. This model missed our pass mark against published processes (70% of each outcome right, and temperatures within 50 K, better than guessing their median and 75% in order). So did an earlier version, whose cases guided its changes. It ran at its own doses, on flat faces, and is fitted to no case, but wasn't built blind to any. Growth counted, self-limited or not, at any temperature that the paper tried, unless one foreign solid stayed favoured. The figures are rev-vdW-DF2's. Its new cases are too few for a pass. Of 6 processes that grew the metal, it grew it in 3, but all of those are just old cases with one more dose. In 6 that grew an oxide or a nitride, it grew no metal, but nothing else either. For 7 precursors, its temperatures of decomposition were a mean 219 K from the published ones (42% of the absolute temperature; +162 K with its sign), or 120 K (23%; +40 K) if their carbon can become graphite, against 85 K for guessing their median. Many of the published ones are only upper bounds, and one is disputed. On the old cases, which are no test of the changes, it grew the metal in 19 of the 24 that did (RPBE in 4, and rev-vdW-DF2 in 2 if every adsorbate crowds every other), and wrongly in 3 of the 11 that didn't. It was off by 78 K (16%; +58 K) in 18 lowest reported temperatures of growth, against 47 K for guessing, and by 267 K (50%; +255 K) in 8 of decomposition, or 126 K (24%; +37 K) with graphite, against 86 K. Temperatures outside 50 to 650 °C count as those ends, and without graphite 9 of the 15 precursors didn't decompose below 650 °C. Most of the processes that grew the metal burn the ligands of Ru, Rh or Ir, and none confirms the model's growth from a chloride, or of a silicide or an aluminide. The model also missed our pass mark on published processes for Co, Cu, Ni, Pt, W and four nitrides, with no silicide or aluminide among them. They were listed beforehand, but the model was then changed after runs on closely related cycles, and a few weren't calculated. In rev-vdW-DF2 it grew the metal in 13 of 15 that did (7 if every adsorbate crowds every other, and 4 in RPBE), though two of those were only a Cu precursor's own decomposition. The count stayed at 13 until more of nitrogen's steps were added, which made it 14, but that came after these results had been seen, so the gain is no test. It grew the metal in just 2 of 12 more that had been set aside as poorer tests. It grew a conducting nitride in 2 of 10 that did, and only from 450 °C. Of 28 that gave an oxide, another nitride or nothing, it wrongly grew the conductor in 11 (4 with that crowding), and nothing in 14. With O₂ or O₃ as the only co-reactant, all 12 processes of Co, Cu, Ni and W really gave oxides, but it gave the metal in 7. It was off by a mean 122 K (23% of the absolute temperature; +89 K with its sign) in 11 lowest reported temperatures of growth, most of all on the nitrides, against 79 K for guessing their median. In 11 temperatures of decomposition, many only bounds and none on Cu or Ni, it was off by 264 K (51%; +264 K), or 135 K (26%; +84 K) with graphite, against 66 K. Those figures count as 650 °C the 2 that didn't grow below that, and the 7 that didn't decompose (1 with graphite)."], "members": [{"member": "Ni(CH2CHCH2)2", "note": "Perhaps lower in rev-vdW-DF2, r²SCAN+rVV10, optB88-vdW and RPBE. Any metal from the precursor by itself grows at this compound face's rates, though it would soon cover the face, so such growth may be false. As the precursor lands, a ligand already lets go of much of its hold on the metal, so its binding includes that, and its first barriers aren't those of the whole molecule. Whether a search finds such a form is partly chance, and can make similar precursors' binding differ by over 2 eV. The precursor's carbon has no sink in the model's main runs, so any that stays shuts the face, and limits the growth by assumption. A lack of deposition by the precursor alone, or a window's upper end, is therefore no sign that it's stable. In the other limit, if its carbon can also become graphite with no barrier, which may be too easy, the precursor alone first goes on depositing at 125 °C in rev-vdW-DF2. Only bare C atoms and chains become graphite, so any other fragments can jam the face, and delay that by over 100 K.", "rev-vdW-DF2": 323.0, "r²SCAN+rVV10": 323.0, "optB88-vdW": 323.0, "RPBE": 323.0}, {"member": "Ni(CH2CHCH2)Cp", "note": "Perhaps lower in rev-vdW-DF2, r²SCAN+rVV10, optB88-vdW and RPBE. Any metal from the precursor by itself grows at this compound face's rates, though it would soon cover the face, so such growth may be false. As the precursor lands, a ligand already lets go of much of its hold on the metal, so its binding includes that, and its first barriers aren't those of the whole molecule. Whether a search finds such a form is partly chance, and can make similar precursors' binding differ by over 2 eV. The precursor's carbon has no sink in the model's main runs, so any that stays shuts the face, and limits the growth by assumption. A lack of deposition by the precursor alone, or a window's upper end, is therefore no sign that it's stable. In the other limit, if its carbon can also become graphite with no barrier, which may be too easy, the precursor alone first goes on depositing at 475 °C in rev-vdW-DF2. Only bare C atoms and chains become graphite, so any other fragments can jam the face, and delay that by over 100 K.", "rev-vdW-DF2": 323.0, "r²SCAN+rVV10": 323.0, "optB88-vdW": 323.0, "RPBE": 323.0}, {"member": "Ni(CO)4", "note": "None up to 923 K in rev-vdW-DF2, r²SCAN+rVV10, optB88-vdW and RPBE. Any metal from the precursor by itself grows at this compound face's rates, though it would soon cover the face, so such growth may be false. The precursor's carbon has no sink in the model's main runs, so any that stays shuts the face, and limits the growth by assumption. A lack of deposition by the precursor alone, or a window's upper end, is therefore no sign that it's stable. In the other limit, if its carbon can also become graphite with no barrier, which may be too easy, the precursor alone first goes on depositing at 50 °C in rev-vdW-DF2. Only bare C atoms and chains become graphite, so any other fragments can jam the face, and delay that by over 100 K."}, {"member": "Ni(EtCp)2", "note": "None up to 923 K in RPBE. Perhaps lower in rev-vdW-DF2, r²SCAN+rVV10 and optB88-vdW. Any metal from the precursor by itself grows at this compound face's rates, though it would soon cover the face, so such growth may be false. At 600 to 625 °C in rev-vdW-DF2 the deposit rises in step with the precursor's dose, though the precursor alone deposits almost nothing. That run has only the shared steps, and may crowd the precursor's own O, N or Si differently, so either result may be false. The precursor's carbon has no sink in the model's main runs, so any that stays shuts the face, and limits the growth by assumption. A lack of deposition by the precursor alone, or a window's upper end, is therefore no sign that it's stable. In the other limit, if its carbon can also become graphite with no barrier, which may be too easy, the precursor alone first goes on depositing at 225 °C in rev-vdW-DF2. Only bare C atoms and chains become graphite, so any other fragments can jam the face, and delay that by over 100 K.", "rev-vdW-DF2": 323.0, "r²SCAN+rVV10": 323.0, "optB88-vdW": 323.0}, {"member": "Ni(Me-amd)2", "note": "Perhaps lower in rev-vdW-DF2, r²SCAN+rVV10, optB88-vdW and RPBE. Any metal from the precursor by itself grows at this compound face's rates, though it would soon cover the face, so such growth may be false. As the precursor lands, a ligand already lets go of much of its hold on the metal, so its binding includes that, and its first barriers aren't those of the whole molecule. Whether a search finds such a form is partly chance, and can make similar precursors' binding differ by over 2 eV. The precursor's carbon has no sink in the model's main runs, so any that stays shuts the face, and limits the growth by assumption. A lack of deposition by the precursor alone, or a window's upper end, is therefore no sign that it's stable. In the other limit, if its carbon can also become graphite with no barrier, which may be too easy, the precursor alone first goes on depositing at 50 °C in rev-vdW-DF2. Only bare C atoms and chains become graphite, so any other fragments can jam the face, and delay that by over 100 K.", "rev-vdW-DF2": 323.0, "r²SCAN+rVV10": 323.0, "optB88-vdW": 323.0, "RPBE": 323.0}, {"member": "Ni(dmap)2", "note": "None up to 923 K in RPBE. Perhaps lower in rev-vdW-DF2, r²SCAN+rVV10 and optB88-vdW. With shared crowding, 373 K. Any metal from the precursor by itself grows at this compound face's rates, though it would soon cover the face, so such growth may be false. The precursor's carbon has no sink in the model's main runs, so any that stays shuts the face, and limits the growth by assumption. A lack of deposition by the precursor alone, or a window's upper end, is therefore no sign that it's stable. In the other limit, if its carbon can also become graphite with no barrier, which may be too easy, the precursor alone first goes on depositing at 425 °C in rev-vdW-DF2. Only bare C atoms and chains become graphite, so any other fragments can jam the face, and delay that by over 100 K.", "rev-vdW-DF2": 323.0, "r²SCAN+rVV10": 323.0, "optB88-vdW": 323.0}, {"member": "Ni(iPr-amd)2", "note": "None up to 923 K in RPBE. Perhaps lower in rev-vdW-DF2, r²SCAN+rVV10 and optB88-vdW. Any metal from the precursor by itself grows at this compound face's rates, though it would soon cover the face, so such growth may be false. At 50 °C in rev-vdW-DF2 the deposit rises in step with the precursor's dose, though the precursor alone deposits almost nothing. That run has only the shared steps, and may crowd the precursor's own O, N or Si differently, so either result may be false. The precursor's carbon has no sink in the model's main runs, so any that stays shuts the face, and limits the growth by assumption. A lack of deposition by the precursor alone, or a window's upper end, is therefore no sign that it's stable. In the other limit, if its carbon can also become graphite with no barrier, which may be too easy, the precursor alone first goes on depositing at 200 °C in rev-vdW-DF2. Only bare C atoms and chains become graphite, so any other fragments can jam the face, and delay that by over 100 K.", "rev-vdW-DF2": 323.0, "r²SCAN+rVV10": 323.0, "optB88-vdW": 323.0}, {"member": "Ni(iPr-dad)2", "note": "None up to 923 K in RPBE. Perhaps lower in rev-vdW-DF2. Any metal from the precursor by itself grows at this compound face's rates, though it would soon cover the face, so such growth may be false. At 250 to 275 °C in optB88-vdW the deposit rises in step with the precursor's dose, though the precursor alone deposits almost nothing. That run has only the shared steps, and may crowd the precursor's own O, N or Si differently, so either result may be false. The precursor's carbon has no sink in the model's main runs, so any that stays shuts the face, and limits the growth by assumption. A lack of deposition by the precursor alone, or a window's upper end, is therefore no sign that it's stable. In the other limit, if its carbon can also become graphite with no barrier, which may be too easy, the precursor alone first goes on depositing at 225 °C in rev-vdW-DF2. Only bare C atoms and chains become graphite, so any other fragments can jam the face, and delay that by over 100 K.", "rev-vdW-DF2": 323.0, "r²SCAN+rVV10": 348.0, "optB88-vdW": 348.0}, {"member": "Ni(tmeda)Cl2", "note": "None up to 923 K in RPBE. With shared crowding, 698 K. Any metal from the precursor by itself grows at this compound face's rates, though it would soon cover the face, so such growth may be false. The precursor's carbon has no sink in the model's main runs, so any that stays shuts the face, and limits the growth by assumption. A lack of deposition by the precursor alone, or a window's upper end, is therefore no sign that it's stable. In the other limit, if its carbon can also become graphite with no barrier, which may be too easy, the precursor alone first goes on depositing at 350 °C in rev-vdW-DF2. Only bare C atoms and chains become graphite, so any other fragments can jam the face, and delay that by over 100 K. NiCl2 leaves as fast as its vapour pressure in the model allows at 350 to 375 °C in r²SCAN+rVV10. That rate is an upper bound, and the pressure can be several powers of ten off, so any etching, onset or end of growth there is unsure. Each functional takes free Ni(tmeda)Cl2 at its own lowest spin, with 0 unpaired electrons in rev-vdW-DF2, but 2 in r²SCAN+rVV10 and 2 in RPBE. On the face they all began from rev-vdW-DF2's spin, so one that favours another may bind it too weakly, by up to several tenths of an eV.", "rev-vdW-DF2": 598.0, "r²SCAN+rVV10": 598.0, "optB88-vdW": 648.0}, {"member": "NiCp(NO)", "note": "With shared crowding, 473 K. As the precursor lands, a ligand already lets go of much of its hold on the metal, so its binding includes that, and its first barriers aren't those of the whole molecule. Whether a search finds such a form is partly chance, and can make similar precursors' binding differ by over 2 eV. The precursor's carbon has no sink in the model's main runs, so any that stays shuts the face, and limits the growth by assumption. A lack of deposition by the precursor alone, or a window's upper end, is therefore no sign that it's stable. In the other limit, if its carbon can also become graphite with no barrier, which may be too easy, the precursor alone first goes on depositing at 475 °C in rev-vdW-DF2. Only bare C atoms and chains become graphite, so any other fragments can jam the face, and delay that by over 100 K.", "rev-vdW-DF2": 398.0, "r²SCAN+rVV10": 423.0, "optB88-vdW": 373.0, "RPBE": 373.0}, {"member": "NiCp2", "note": "None up to 923 K in RPBE. Perhaps lower in rev-vdW-DF2, r²SCAN+rVV10 and optB88-vdW. With shared crowding, 373 K. The precursor's carbon has no sink in the model's main runs, so any that stays shuts the face, and limits the growth by assumption. A lack of deposition by the precursor alone, or a window's upper end, is therefore no sign that it's stable. In the other limit, if its carbon can also become graphite with no barrier, which may be too easy, the precursor alone first goes on depositing at 450 °C in rev-vdW-DF2. Only bare C atoms and chains become graphite, so any other fragments can jam the face, and delay that by over 100 K.", "rev-vdW-DF2": 323.0, "r²SCAN+rVV10": 323.0, "optB88-vdW": 323.0}], "agreement": {"margin": 25.0, "all methods but RPBE": {"on_each_member's_sign": {"agree": 10, "disagree": 0}, "on_each_pair's_order": {"agree": 16, "disagree": 0, "too_close_to_tell": 29}}, "all methods": {"on_each_member's_sign": {"agree": 10, "disagree": 0}, "on_each_pair's_order": {"agree": 16, "disagree": 0, "too_close_to_tell": 29}}, "r²SCAN+rVV10 against rev-vdW-DF2": {"on_each_member's_sign": {"agree": 10, "disagree": 0}, "on_each_pair's_order": {"agree": 17, "disagree": 0, "too_close_to_tell": 28}, "mean_difference": 5.0, "mean_absolute_difference_as_percent_of_the_mean_size": 1.4, "mean_absolute_difference_in_changes_between_members_as_percent_of_their_mean_size": 13.3}, "optB88-vdW against rev-vdW-DF2": {"on_each_member's_sign": {"agree": 10, "disagree": 0}, "on_each_pair's_order": {"agree": 16, "disagree": 0, "too_close_to_tell": 29}, "mean_difference": 5.0, "mean_absolute_difference_as_percent_of_the_mean_size": 2.8, "mean_absolute_difference_in_changes_between_members_as_percent_of_their_mean_size": 28.3}, "RPBE against rev-vdW-DF2": {"on_each_member's_sign": {"agree": 4, "disagree": 0}, "on_each_pair's_order": {"agree": 3, "disagree": 0, "too_close_to_tell": 3}, "mean_difference": -6.25, "mean_absolute_difference_as_percent_of_the_mean_size": 1.8, "mean_absolute_difference_in_changes_between_members_as_percent_of_their_mean_size": 33.3}}}, {"quantity": "the lowest temperature at which the precursor by itself goes on depositing if its carbon can also become graphite with no barrier, in K", "methods_and_checks": ["Our own mean-field simulations of thermal ALD on one face of the film, every 25 °C from 50 to 650 °C, with rate constants from plane-wave DFT: rev-vdW-DF2's structures and vibrations, and each functional's single points. Doses are 10 Pa of the precursor for 2 s and 100 Pa of each co-reactant for 10 s. optB88-vdW is close kin to rev-vdW-DF2, and RPBE has no dispersion, which can give a molecule a false barrier to landing. The model has only the film's own surface and buries free carbon only where a quantity says so, so it can miss the decomposition that ends a real window. It assumes that by-products never return, so that an uphill cycle can run, that a dose of Si or B limits itself, and that just one layer of a compound film can react in a cycle, and mixes freely. It also assumes that H and a co-reactant's own species don't crowd the precursor's, though in DFT's layers they do. Many windows rest on that, so a note gives rev-vdW-DF2's value with shared crowding where it differs. Each cycle has its own list of steps, whose choice can change a carbon-bearing precursor's growth hundreds of times, and decide whether there is any. A full layer can jam, since a step's products need their whole size in it, which can give a false lack of growth. Growth can be very sensitive to those sizes: making one residue 7% smaller cut one cycle's a hundredfold, and giving fragments that differ only in H their own sizes, in place of one, moved some onsets by over 200 K, in several functionals alike. Growth counts as the film's where it's near its composition, the precursor doesn't go on depositing with its residues, and no one foreign solid stays favoured, with over one atom a nm² of its foreign elements on the face, through all the doses (in unlimited growth, the precursor's) of the last cycle, or of most of the last ones where they swing. One usually is after some dose, so a real film may be impure. Growth doesn't count as self-limited where a longer dose of the precursor, or of a co-reactant with Al or Zn, was found to raise the deposit steeply, to several layers. All four functionals put every checked deposition from a halide, a carbonyl or RuO4 too far uphill, by about half of its enthalpy's mean size, so a lack of growth, or etching, may be false even where they agree. This model missed our pass mark against published processes (70% of each outcome right, and temperatures within 50 K, better than guessing their median and 75% in order). So did an earlier version, whose cases guided its changes. It ran at its own doses, on flat faces, and is fitted to no case, but wasn't built blind to any. Growth counted, self-limited or not, at any temperature that the paper tried, unless one foreign solid stayed favoured. The figures are rev-vdW-DF2's. Its new cases are too few for a pass. Of 6 processes that grew the metal, it grew it in 3, but all of those are just old cases with one more dose. In 6 that grew an oxide or a nitride, it grew no metal, but nothing else either. For 7 precursors, its temperatures of decomposition were a mean 219 K from the published ones (42% of the absolute temperature; +162 K with its sign), or 120 K (23%; +40 K) if their carbon can become graphite, against 85 K for guessing their median. Many of the published ones are only upper bounds, and one is disputed. On the old cases, which are no test of the changes, it grew the metal in 19 of the 24 that did (RPBE in 4, and rev-vdW-DF2 in 2 if every adsorbate crowds every other), and wrongly in 3 of the 11 that didn't. It was off by 78 K (16%; +58 K) in 18 lowest reported temperatures of growth, against 47 K for guessing, and by 267 K (50%; +255 K) in 8 of decomposition, or 126 K (24%; +37 K) with graphite, against 86 K. Temperatures outside 50 to 650 °C count as those ends, and without graphite 9 of the 15 precursors didn't decompose below 650 °C. Most of the processes that grew the metal burn the ligands of Ru, Rh or Ir, and none confirms the model's growth from a chloride, or of a silicide or an aluminide. The model also missed our pass mark on published processes for Co, Cu, Ni, Pt, W and four nitrides, with no silicide or aluminide among them. They were listed beforehand, but the model was then changed after runs on closely related cycles, and a few weren't calculated. In rev-vdW-DF2 it grew the metal in 13 of 15 that did (7 if every adsorbate crowds every other, and 4 in RPBE), though two of those were only a Cu precursor's own decomposition. The count stayed at 13 until more of nitrogen's steps were added, which made it 14, but that came after these results had been seen, so the gain is no test. It grew the metal in just 2 of 12 more that had been set aside as poorer tests. It grew a conducting nitride in 2 of 10 that did, and only from 450 °C. Of 28 that gave an oxide, another nitride or nothing, it wrongly grew the conductor in 11 (4 with that crowding), and nothing in 14. With O₂ or O₃ as the only co-reactant, all 12 processes of Co, Cu, Ni and W really gave oxides, but it gave the metal in 7. It was off by a mean 122 K (23% of the absolute temperature; +89 K with its sign) in 11 lowest reported temperatures of growth, most of all on the nitrides, against 79 K for guessing their median. In 11 temperatures of decomposition, many only bounds and none on Cu or Ni, it was off by 264 K (51%; +264 K), or 135 K (26%; +84 K) with graphite, against 66 K. Those figures count as 650 °C the 2 that didn't grow below that, and the 7 that didn't decompose (1 with graphite)."], "members": [{"member": "Ni(CH2CHCH2)2", "note": "With shared crowding, 323 K. Any metal from the precursor by itself grows at this compound face's rates, though it would soon cover the face, so such growth may be false. As the precursor lands, a ligand already lets go of much of its hold on the metal, so its binding includes that, and its first barriers aren't those of the whole molecule. Whether a search finds such a form is partly chance, and can make similar precursors' binding differ by over 2 eV. The precursor's carbon has no sink in the model's main runs, so any that stays shuts the face, and limits the growth by assumption. A lack of deposition by the precursor alone, or a window's upper end, is therefore no sign that it's stable. In the other limit, if its carbon can also become graphite with no barrier, which may be too easy, the precursor alone first goes on depositing at 125 °C in rev-vdW-DF2. Only bare C atoms and chains become graphite, so any other fragments can jam the face, and delay that by over 100 K.", "rev-vdW-DF2": 398.0, "r²SCAN+rVV10": 423.0, "optB88-vdW": 398.0, "RPBE": 373.0}, {"member": "Ni(CH2CHCH2)Cp", "note": "With shared crowding, 673 K. Any metal from the precursor by itself grows at this compound face's rates, though it would soon cover the face, so such growth may be false. As the precursor lands, a ligand already lets go of much of its hold on the metal, so its binding includes that, and its first barriers aren't those of the whole molecule. Whether a search finds such a form is partly chance, and can make similar precursors' binding differ by over 2 eV. The precursor's carbon has no sink in the model's main runs, so any that stays shuts the face, and limits the growth by assumption. A lack of deposition by the precursor alone, or a window's upper end, is therefore no sign that it's stable. In the other limit, if its carbon can also become graphite with no barrier, which may be too easy, the precursor alone first goes on depositing at 475 °C in rev-vdW-DF2. Only bare C atoms and chains become graphite, so any other fragments can jam the face, and delay that by over 100 K.", "rev-vdW-DF2": 748.0, "r²SCAN+rVV10": 773.0, "optB88-vdW": 748.0, "RPBE": 748.0}, {"member": "Ni(CO)4", "note": "Perhaps lower in rev-vdW-DF2, r²SCAN+rVV10, optB88-vdW and RPBE. Any metal from the precursor by itself grows at this compound face's rates, though it would soon cover the face, so such growth may be false. The precursor's carbon has no sink in the model's main runs, so any that stays shuts the face, and limits the growth by assumption. A lack of deposition by the precursor alone, or a window's upper end, is therefore no sign that it's stable. In the other limit, if its carbon can also become graphite with no barrier, which may be too easy, the precursor alone first goes on depositing at 50 °C in rev-vdW-DF2. Only bare C atoms and chains become graphite, so any other fragments can jam the face, and delay that by over 100 K.", "rev-vdW-DF2": 323.0, "r²SCAN+rVV10": 323.0, "optB88-vdW": 323.0, "RPBE": 323.0}, {"member": "Ni(EtCp)2", "note": "No temperature can be given in RPBE. Any metal from the precursor by itself grows at this compound face's rates, though it would soon cover the face, so such growth may be false. At 600 to 625 °C in rev-vdW-DF2 the deposit rises in step with the precursor's dose, though the precursor alone deposits almost nothing. That run has only the shared steps, and may crowd the precursor's own O, N or Si differently, so either result may be false. The precursor's carbon has no sink in the model's main runs, so any that stays shuts the face, and limits the growth by assumption. A lack of deposition by the precursor alone, or a window's upper end, is therefore no sign that it's stable. In the other limit, if its carbon can also become graphite with no barrier, which may be too easy, the precursor alone first goes on depositing at 225 °C in rev-vdW-DF2. Only bare C atoms and chains become graphite, so any other fragments can jam the face, and delay that by over 100 K.", "rev-vdW-DF2": 498.0, "r²SCAN+rVV10": 748.0, "optB88-vdW": 498.0}, {"member": "Ni(Me-amd)2", "note": "Perhaps lower in rev-vdW-DF2, r²SCAN+rVV10, optB88-vdW and RPBE. Any metal from the precursor by itself grows at this compound face's rates, though it would soon cover the face, so such growth may be false. As the precursor lands, a ligand already lets go of much of its hold on the metal, so its binding includes that, and its first barriers aren't those of the whole molecule. Whether a search finds such a form is partly chance, and can make similar precursors' binding differ by over 2 eV. The precursor's carbon has no sink in the model's main runs, so any that stays shuts the face, and limits the growth by assumption. A lack of deposition by the precursor alone, or a window's upper end, is therefore no sign that it's stable. In the other limit, if its carbon can also become graphite with no barrier, which may be too easy, the precursor alone first goes on depositing at 50 °C in rev-vdW-DF2. Only bare C atoms and chains become graphite, so any other fragments can jam the face, and delay that by over 100 K.", "rev-vdW-DF2": 323.0, "r²SCAN+rVV10": 323.0, "optB88-vdW": 323.0, "RPBE": 323.0}, {"member": "Ni(dmap)2", "note": "With shared crowding, 323 K. Any metal from the precursor by itself grows at this compound face's rates, though it would soon cover the face, so such growth may be false. The precursor's carbon has no sink in the model's main runs, so any that stays shuts the face, and limits the growth by assumption. A lack of deposition by the precursor alone, or a window's upper end, is therefore no sign that it's stable. In the other limit, if its carbon can also become graphite with no barrier, which may be too easy, the precursor alone first goes on depositing at 425 °C in rev-vdW-DF2. Only bare C atoms and chains become graphite, so any other fragments can jam the face, and delay that by over 100 K.", "rev-vdW-DF2": 698.0, "r²SCAN+rVV10": 748.0, "optB88-vdW": 698.0, "RPBE": 923.0}, {"member": "Ni(iPr-amd)2", "note": "No temperature can be given in RPBE. Perhaps lower in optB88-vdW. With shared crowding, 323 K. Any metal from the precursor by itself grows at this compound face's rates, though it would soon cover the face, so such growth may be false. At 50 °C in rev-vdW-DF2 the deposit rises in step with the precursor's dose, though the precursor alone deposits almost nothing. That run has only the shared steps, and may crowd the precursor's own O, N or Si differently, so either result may be false. The precursor's carbon has no sink in the model's main runs, so any that stays shuts the face, and limits the growth by assumption. A lack of deposition by the precursor alone, or a window's upper end, is therefore no sign that it's stable. In the other limit, if its carbon can also become graphite with no barrier, which may be too easy, the precursor alone first goes on depositing at 200 °C in rev-vdW-DF2. Only bare C atoms and chains become graphite, so any other fragments can jam the face, and delay that by over 100 K.", "rev-vdW-DF2": 473.0, "r²SCAN+rVV10": 548.0, "optB88-vdW": 323.0}, {"member": "Ni(iPr-dad)2", "note": "No temperature can be given in RPBE. Any metal from the precursor by itself grows at this compound face's rates, though it would soon cover the face, so such growth may be false. At 250 to 275 °C in optB88-vdW the deposit rises in step with the precursor's dose, though the precursor alone deposits almost nothing. That run has only the shared steps, and may crowd the precursor's own O, N or Si differently, so either result may be false. The precursor's carbon has no sink in the model's main runs, so any that stays shuts the face, and limits the growth by assumption. A lack of deposition by the precursor alone, or a window's upper end, is therefore no sign that it's stable. In the other limit, if its carbon can also become graphite with no barrier, which may be too easy, the precursor alone first goes on depositing at 225 °C in rev-vdW-DF2. Only bare C atoms and chains become graphite, so any other fragments can jam the face, and delay that by over 100 K.", "rev-vdW-DF2": 498.0, "r²SCAN+rVV10": 523.0, "optB88-vdW": 473.0}, {"member": "Ni(tmeda)Cl2", "note": "With shared crowding, 673 K. Any metal from the precursor by itself grows at this compound face's rates, though it would soon cover the face, so such growth may be false. The precursor's carbon has no sink in the model's main runs, so any that stays shuts the face, and limits the growth by assumption. A lack of deposition by the precursor alone, or a window's upper end, is therefore no sign that it's stable. In the other limit, if its carbon can also become graphite with no barrier, which may be too easy, the precursor alone first goes on depositing at 350 °C in rev-vdW-DF2. Only bare C atoms and chains become graphite, so any other fragments can jam the face, and delay that by over 100 K. NiCl2 leaves as fast as its vapour pressure in the model allows at 350 to 375 °C in r²SCAN+rVV10. That rate is an upper bound, and the pressure can be several powers of ten off, so any etching, onset or end of growth there is unsure. Each functional takes free Ni(tmeda)Cl2 at its own lowest spin, with 0 unpaired electrons in rev-vdW-DF2, but 2 in r²SCAN+rVV10 and 2 in RPBE. On the face they all began from rev-vdW-DF2's spin, so one that favours another may bind it too weakly, by up to several tenths of an eV.", "rev-vdW-DF2": 623.0, "r²SCAN+rVV10": 723.0, "optB88-vdW": 673.0, "RPBE": 848.0}, {"member": "NiCp(NO)", "note": "With shared crowding, 723 K. As the precursor lands, a ligand already lets go of much of its hold on the metal, so its binding includes that, and its first barriers aren't those of the whole molecule. Whether a search finds such a form is partly chance, and can make similar precursors' binding differ by over 2 eV. The precursor's carbon has no sink in the model's main runs, so any that stays shuts the face, and limits the growth by assumption. A lack of deposition by the precursor alone, or a window's upper end, is therefore no sign that it's stable. In the other limit, if its carbon can also become graphite with no barrier, which may be too easy, the precursor alone first goes on depositing at 475 °C in rev-vdW-DF2. Only bare C atoms and chains become graphite, so any other fragments can jam the face, and delay that by over 100 K.", "rev-vdW-DF2": 748.0, "r²SCAN+rVV10": 748.0, "optB88-vdW": 748.0, "RPBE": 698.0}, {"member": "NiCp2", "note": "No temperature can be given in RPBE. With shared crowding, 748 K. The precursor's carbon has no sink in the model's main runs, so any that stays shuts the face, and limits the growth by assumption. A lack of deposition by the precursor alone, or a window's upper end, is therefore no sign that it's stable. In the other limit, if its carbon can also become graphite with no barrier, which may be too easy, the precursor alone first goes on depositing at 450 °C in rev-vdW-DF2. Only bare C atoms and chains become graphite, so any other fragments can jam the face, and delay that by over 100 K.", "rev-vdW-DF2": 723.0, "r²SCAN+rVV10": 748.0, "optB88-vdW": 723.0}], "agreement": {"margin": 25.0, "all methods but RPBE": {"on_each_member's_sign": {"agree": 11, "disagree": 0}, "on_each_pair's_order": {"agree": 34, "disagree": 1, "too_close_to_tell": 20}}, "all methods": {"on_each_member's_sign": {"agree": 11, "disagree": 0}, "on_each_pair's_order": {"agree": 33, "disagree": 5, "too_close_to_tell": 17}}, "r²SCAN+rVV10 against rev-vdW-DF2": {"on_each_member's_sign": {"agree": 11, "disagree": 0}, "on_each_pair's_order": {"agree": 37, "disagree": 0, "too_close_to_tell": 18}, "mean_difference": 52.3, "mean_absolute_difference_as_percent_of_the_mean_size": 9.5, "mean_absolute_difference_in_changes_between_members_as_percent_of_their_mean_size": 35.8}, "optB88-vdW against rev-vdW-DF2": {"on_each_member's_sign": {"agree": 11, "disagree": 0}, "on_each_pair's_order": {"agree": 43, "disagree": 1, "too_close_to_tell": 11}, "mean_difference": -11.4, "mean_absolute_difference_as_percent_of_the_mean_size": 3.7, "mean_absolute_difference_in_changes_between_members_as_percent_of_their_mean_size": 20.5}, "RPBE against rev-vdW-DF2": {"on_each_member's_sign": {"agree": 7, "disagree": 0}, "on_each_pair's_order": {"agree": 15, "disagree": 4, "too_close_to_tell": 2}, "mean_difference": 53.6, "mean_absolute_difference_as_percent_of_the_mean_size": 13.6, "mean_absolute_difference_in_changes_between_members_as_percent_of_their_mean_size": 54.6}}}, {"quantity": "the width of the film's window of self-limited growth up to 400 °C, in K (25 for each temperature in it)", "methods_and_checks": ["Our own mean-field simulations of thermal ALD on one face of the film, every 25 °C from 50 to 650 °C, with rate constants from plane-wave DFT: rev-vdW-DF2's structures and vibrations, and each functional's single points. Doses are 10 Pa of the precursor for 2 s and 100 Pa of each co-reactant for 10 s. optB88-vdW is close kin to rev-vdW-DF2, and RPBE has no dispersion, which can give a molecule a false barrier to landing. The model has only the film's own surface and buries free carbon only where a quantity says so, so it can miss the decomposition that ends a real window. It assumes that by-products never return, so that an uphill cycle can run, that a dose of Si or B limits itself, and that just one layer of a compound film can react in a cycle, and mixes freely. It also assumes that H and a co-reactant's own species don't crowd the precursor's, though in DFT's layers they do. Many windows rest on that, so a note gives rev-vdW-DF2's value with shared crowding where it differs. Each cycle has its own list of steps, whose choice can change a carbon-bearing precursor's growth hundreds of times, and decide whether there is any. A full layer can jam, since a step's products need their whole size in it, which can give a false lack of growth. Growth can be very sensitive to those sizes: making one residue 7% smaller cut one cycle's a hundredfold, and giving fragments that differ only in H their own sizes, in place of one, moved some onsets by over 200 K, in several functionals alike. Growth counts as the film's where it's near its composition, the precursor doesn't go on depositing with its residues, and no one foreign solid stays favoured, with over one atom a nm² of its foreign elements on the face, through all the doses (in unlimited growth, the precursor's) of the last cycle, or of most of the last ones where they swing. One usually is after some dose, so a real film may be impure. Growth doesn't count as self-limited where a longer dose of the precursor, or of a co-reactant with Al or Zn, was found to raise the deposit steeply, to several layers. All four functionals put every checked deposition from a halide, a carbonyl or RuO4 too far uphill, by about half of its enthalpy's mean size, so a lack of growth, or etching, may be false even where they agree. This model missed our pass mark against published processes (70% of each outcome right, and temperatures within 50 K, better than guessing their median and 75% in order). So did an earlier version, whose cases guided its changes. It ran at its own doses, on flat faces, and is fitted to no case, but wasn't built blind to any. Growth counted, self-limited or not, at any temperature that the paper tried, unless one foreign solid stayed favoured. The figures are rev-vdW-DF2's. Its new cases are too few for a pass. Of 6 processes that grew the metal, it grew it in 3, but all of those are just old cases with one more dose. In 6 that grew an oxide or a nitride, it grew no metal, but nothing else either. For 7 precursors, its temperatures of decomposition were a mean 219 K from the published ones (42% of the absolute temperature; +162 K with its sign), or 120 K (23%; +40 K) if their carbon can become graphite, against 85 K for guessing their median. Many of the published ones are only upper bounds, and one is disputed. On the old cases, which are no test of the changes, it grew the metal in 19 of the 24 that did (RPBE in 4, and rev-vdW-DF2 in 2 if every adsorbate crowds every other), and wrongly in 3 of the 11 that didn't. It was off by 78 K (16%; +58 K) in 18 lowest reported temperatures of growth, against 47 K for guessing, and by 267 K (50%; +255 K) in 8 of decomposition, or 126 K (24%; +37 K) with graphite, against 86 K. Temperatures outside 50 to 650 °C count as those ends, and without graphite 9 of the 15 precursors didn't decompose below 650 °C. Most of the processes that grew the metal burn the ligands of Ru, Rh or Ir, and none confirms the model's growth from a chloride, or of a silicide or an aluminide. The model also missed our pass mark on published processes for Co, Cu, Ni, Pt, W and four nitrides, with no silicide or aluminide among them. They were listed beforehand, but the model was then changed after runs on closely related cycles, and a few weren't calculated. In rev-vdW-DF2 it grew the metal in 13 of 15 that did (7 if every adsorbate crowds every other, and 4 in RPBE), though two of those were only a Cu precursor's own decomposition. The count stayed at 13 until more of nitrogen's steps were added, which made it 14, but that came after these results had been seen, so the gain is no test. It grew the metal in just 2 of 12 more that had been set aside as poorer tests. It grew a conducting nitride in 2 of 10 that did, and only from 450 °C. Of 28 that gave an oxide, another nitride or nothing, it wrongly grew the conductor in 11 (4 with that crowding), and nothing in 14. With O₂ or O₃ as the only co-reactant, all 12 processes of Co, Cu, Ni and W really gave oxides, but it gave the metal in 7. It was off by a mean 122 K (23% of the absolute temperature; +89 K with its sign) in 11 lowest reported temperatures of growth, most of all on the nitrides, against 79 K for guessing their median. In 11 temperatures of decomposition, many only bounds and none on Cu or Ni, it was off by 264 K (51%; +264 K), or 135 K (26%; +84 K) with graphite, against 66 K. Those figures count as 650 °C the 2 that didn't grow below that, and the 7 that didn't decompose (1 with graphite)."], "members": [{"member": "Ni(CH2CHCH2)2", "note": "Any metal from the precursor by itself grows at this compound face's rates, though it would soon cover the face, so such growth may be false. As the precursor lands, a ligand already lets go of much of its hold on the metal, so its binding includes that, and its first barriers aren't those of the whole molecule. Whether a search finds such a form is partly chance, and can make similar precursors' binding differ by over 2 eV. The precursor's carbon has no sink in the model's main runs, so any that stays shuts the face, and limits the growth by assumption. A lack of deposition by the precursor alone, or a window's upper end, is therefore no sign that it's stable. In the other limit, if its carbon can also become graphite with no barrier, which may be too easy, the precursor alone first goes on depositing at 125 °C in rev-vdW-DF2. Only bare C atoms and chains become graphite, so any other fragments can jam the face, and delay that by over 100 K. Growth counts as self-limited at 150 °C in optB88-vdW, though it's unlimited at a lower temperature. Only thresholds tell the two apart, so it may still rise in step with the dose. In rev-vdW-DF2 at 175 to 300 °C a dose converts or removes nearly all of the main solid in the one layer within reach, so with a deeper reach it might go on. Near or below the simulated amounts of Si*, DFT's layers rebuild the face or react, so their saturation is unsure, and a real face may go on reacting.", "rev-vdW-DF2": 0.0, "r²SCAN+rVV10": 0.0, "optB88-vdW": 0.0, "RPBE": 0.0}, {"member": "Ni(CH2CHCH2)Cp", "note": "Any metal from the precursor by itself grows at this compound face's rates, though it would soon cover the face, so such growth may be false. As the precursor lands, a ligand already lets go of much of its hold on the metal, so its binding includes that, and its first barriers aren't those of the whole molecule. Whether a search finds such a form is partly chance, and can make similar precursors' binding differ by over 2 eV. The precursor's carbon has no sink in the model's main runs, so any that stays shuts the face, and limits the growth by assumption. A lack of deposition by the precursor alone, or a window's upper end, is therefore no sign that it's stable. In the other limit, if its carbon can also become graphite with no barrier, which may be too easy, the precursor alone first goes on depositing at 475 °C in rev-vdW-DF2. Only bare C atoms and chains become graphite, so any other fragments can jam the face, and delay that by over 100 K. Near or below the simulated amounts of Si*, DFT's layers rebuild the face or react, so their saturation is unsure, and a real face may go on reacting.", "rev-vdW-DF2": 0.0, "r²SCAN+rVV10": 0.0, "optB88-vdW": 0.0, "RPBE": 0.0}, {"member": "Ni(CO)4", "note": "Any metal from the precursor by itself grows at this compound face's rates, though it would soon cover the face, so such growth may be false. The precursor's carbon has no sink in the model's main runs, so any that stays shuts the face, and limits the growth by assumption. A lack of deposition by the precursor alone, or a window's upper end, is therefore no sign that it's stable. In the other limit, if its carbon can also become graphite with no barrier, which may be too easy, the precursor alone first goes on depositing at 50 °C in rev-vdW-DF2. Only bare C atoms and chains become graphite, so any other fragments can jam the face, and delay that by over 100 K. Near or below the simulated amounts of Si*, DFT's layers rebuild the face or react, so their saturation is unsure, and a real face may go on reacting.", "rev-vdW-DF2": 0.0, "r²SCAN+rVV10": 0.0, "optB88-vdW": 0.0, "RPBE": 0.0}, {"member": "Ni(EtCp)2", "note": "Any metal from the precursor by itself grows at this compound face's rates, though it would soon cover the face, so such growth may be false. At 600 to 625 °C in rev-vdW-DF2 the deposit rises in step with the precursor's dose, though the precursor alone deposits almost nothing. That run has only the shared steps, and may crowd the precursor's own O, N or Si differently, so either result may be false. The precursor's carbon has no sink in the model's main runs, so any that stays shuts the face, and limits the growth by assumption. A lack of deposition by the precursor alone, or a window's upper end, is therefore no sign that it's stable. In the other limit, if its carbon can also become graphite with no barrier, which may be too easy, the precursor alone first goes on depositing at 225 °C in rev-vdW-DF2. Only bare C atoms and chains become graphite, so any other fragments can jam the face, and delay that by over 100 K. Growth counts as self-limited at 425 to 550 °C in rev-vdW-DF2, though it's unlimited at a lower temperature. Only thresholds tell the two apart, so it may still rise in step with the dose. Near or below the simulated amounts of Si*, DFT's layers rebuild the face or react, so their saturation is unsure, and a real face may go on reacting.", "rev-vdW-DF2": 0.0, "r²SCAN+rVV10": 0.0, "optB88-vdW": 0.0, "RPBE": 0.0}, {"member": "Ni(Me-amd)2", "note": "Any metal from the precursor by itself grows at this compound face's rates, though it would soon cover the face, so such growth may be false. As the precursor lands, a ligand already lets go of much of its hold on the metal, so its binding includes that, and its first barriers aren't those of the whole molecule. Whether a search finds such a form is partly chance, and can make similar precursors' binding differ by over 2 eV. The precursor's carbon has no sink in the model's main runs, so any that stays shuts the face, and limits the growth by assumption. A lack of deposition by the precursor alone, or a window's upper end, is therefore no sign that it's stable. In the other limit, if its carbon can also become graphite with no barrier, which may be too easy, the precursor alone first goes on depositing at 50 °C in rev-vdW-DF2. Only bare C atoms and chains become graphite, so any other fragments can jam the face, and delay that by over 100 K. In rev-vdW-DF2 at 125 to 150 °C a dose converts or removes nearly all of the main solid in the one layer within reach, so with a deeper reach it might go on. Near or below the simulated amounts of Si*, DFT's layers rebuild the face or react, so their saturation is unsure, and a real face may go on reacting.", "rev-vdW-DF2": 0.0, "r²SCAN+rVV10": 0.0, "optB88-vdW": 0.0, "RPBE": 0.0}, {"member": "Ni(PF3)4", "note": "Any metal from the precursor by itself grows at this compound face's rates, though it would soon cover the face, so such growth may be false. Growth counts as self-limited at 125 °C in optB88-vdW, though it's unlimited at a lower temperature. Only thresholds tell the two apart, so it may still rise in step with the dose. Near or below the simulated amounts of Si*, DFT's layers rebuild the face or react, so their saturation is unsure, and a real face may go on reacting.", "rev-vdW-DF2": 0.0, "r²SCAN+rVV10": 0.0, "optB88-vdW": 0.0, "RPBE": 0.0}, {"member": "Ni(dmap)2", "note": "Any metal from the precursor by itself grows at this compound face's rates, though it would soon cover the face, so such growth may be false. The precursor's carbon has no sink in the model's main runs, so any that stays shuts the face, and limits the growth by assumption. A lack of deposition by the precursor alone, or a window's upper end, is therefore no sign that it's stable. In the other limit, if its carbon can also become graphite with no barrier, which may be too easy, the precursor alone first goes on depositing at 425 °C in rev-vdW-DF2. Only bare C atoms and chains become graphite, so any other fragments can jam the face, and delay that by over 100 K. Near or below the simulated amounts of Si*, DFT's layers rebuild the face or react, so their saturation is unsure, and a real face may go on reacting.", "rev-vdW-DF2": 0.0, "r²SCAN+rVV10": 0.0, "optB88-vdW": 0.0, "RPBE": 0.0}, {"member": "Ni(iPr-amd)2", "note": "Any metal from the precursor by itself grows at this compound face's rates, though it would soon cover the face, so such growth may be false. At 50 °C in rev-vdW-DF2 the deposit rises in step with the precursor's dose, though the precursor alone deposits almost nothing. That run has only the shared steps, and may crowd the precursor's own O, N or Si differently, so either result may be false. The precursor's carbon has no sink in the model's main runs, so any that stays shuts the face, and limits the growth by assumption. A lack of deposition by the precursor alone, or a window's upper end, is therefore no sign that it's stable. In the other limit, if its carbon can also become graphite with no barrier, which may be too easy, the precursor alone first goes on depositing at 200 °C in rev-vdW-DF2. Only bare C atoms and chains become graphite, so any other fragments can jam the face, and delay that by over 100 K. Growth counts as self-limited at 175 °C in rev-vdW-DF2, but may not be saturated, since at up to 100 K less the deposit rises steeply with a longer dose. In rev-vdW-DF2 at 175 to 200 and 250 to 300 °C a dose converts or removes nearly all of the main solid in the one layer within reach, so with a deeper reach it might go on. Near or below the simulated amounts of Si*, DFT's layers rebuild the face or react, so their saturation is unsure, and a real face may go on reacting.", "rev-vdW-DF2": 0.0, "r²SCAN+rVV10": 0.0, "optB88-vdW": 0.0, "RPBE": 0.0}, {"member": "Ni(iPr-dad)2", "note": "Any metal from the precursor by itself grows at this compound face's rates, though it would soon cover the face, so such growth may be false. At 250 to 275 °C in optB88-vdW the deposit rises in step with the precursor's dose, though the precursor alone deposits almost nothing. That run has only the shared steps, and may crowd the precursor's own O, N or Si differently, so either result may be false. The precursor's carbon has no sink in the model's main runs, so any that stays shuts the face, and limits the growth by assumption. A lack of deposition by the precursor alone, or a window's upper end, is therefore no sign that it's stable. In the other limit, if its carbon can also become graphite with no barrier, which may be too easy, the precursor alone first goes on depositing at 225 °C in rev-vdW-DF2. Only bare C atoms and chains become graphite, so any other fragments can jam the face, and delay that by over 100 K. Growth counts as self-limited at 425 to 650 °C in r²SCAN+rVV10, though it's unlimited at a lower temperature. Only thresholds tell the two apart, so it may still rise in step with the dose. At 225 to 250 °C in optB88-vdW the cycles don't settle, but swing, and their mean is given. Such swings need the model's uniform layer, and may not be real. Near or below the simulated amounts of Si*, DFT's layers rebuild the face or react, so their saturation is unsure, and a real face may go on reacting.", "rev-vdW-DF2": 0.0, "r²SCAN+rVV10": 0.0, "optB88-vdW": 0.0, "RPBE": 0.0}, {"member": "Ni(tmeda)Cl2", "note": "Any metal from the precursor by itself grows at this compound face's rates, though it would soon cover the face, so such growth may be false. The precursor's carbon has no sink in the model's main runs, so any that stays shuts the face, and limits the growth by assumption. A lack of deposition by the precursor alone, or a window's upper end, is therefore no sign that it's stable. In the other limit, if its carbon can also become graphite with no barrier, which may be too easy, the precursor alone first goes on depositing at 350 °C in rev-vdW-DF2. Only bare C atoms and chains become graphite, so any other fragments can jam the face, and delay that by over 100 K. NiCl2 leaves as fast as its vapour pressure in the model allows at 350 to 375 °C in r²SCAN+rVV10. That rate is an upper bound, and the pressure can be several powers of ten off, so any etching, onset or end of growth there is unsure. Each functional takes free Ni(tmeda)Cl2 at its own lowest spin, with 0 unpaired electrons in rev-vdW-DF2, but 2 in r²SCAN+rVV10 and 2 in RPBE. On the face they all began from rev-vdW-DF2's spin, so one that favours another may bind it too weakly, by up to several tenths of an eV. At 50 °C in r²SCAN+rVV10 the cycles don't settle, but swing, and their mean is given. Such swings need the model's uniform layer, and may not be real. In rev-vdW-DF2 at 50 to 400 °C a dose converts or removes nearly all of the main solid in the one layer within reach, so with a deeper reach it might go on. Near or below the simulated amounts of Si*, DFT's layers rebuild the face or react, so their saturation is unsure, and a real face may go on reacting.", "rev-vdW-DF2": 0.0, "r²SCAN+rVV10": 0.0, "optB88-vdW": 0.0, "RPBE": 0.0}, {"member": "NiCl2", "note": "For this halide the functionals may err downhill. rev-vdW-DF2's enthalpy of NiCl2(g) → Ni(s) + Cl2(g) at 25 °C is 0.29 eV, 63% under CCSD(T)'s 0.78 (which uses the metal's measured sublimation), and optB88-vdW's is near it. So their growth, above all by the precursor alone, may be false or begin too cold. Any metal from the precursor by itself grows at this compound face's rates, though it would soon cover the face, so such growth may be false. In rev-vdW-DF2 NiCl2's dose is over 10,000 times its vapour pressure at 50 to 275 °C, so it would probably just condense there. The model doesn't let it, so any growth there may be false. Growth counts as self-limited at 450 to 650 °C in RPBE, though it's unlimited at a lower temperature. Only thresholds tell the two apart, so it may still rise in step with the dose. In rev-vdW-DF2 at 50 to 400 °C a dose converts or removes nearly all of the main solid in the one layer within reach, so with a deeper reach it might go on. Near or below the simulated amounts of Si*, DFT's layers rebuild the face or react, so their saturation is unsure, and a real face may go on reacting.", "rev-vdW-DF2": 0.0, "r²SCAN+rVV10": 0.0, "optB88-vdW": 0.0, "RPBE": 0.0}, {"member": "NiCp(NO)", "note": "As the precursor lands, a ligand already lets go of much of its hold on the metal, so its binding includes that, and its first barriers aren't those of the whole molecule. Whether a search finds such a form is partly chance, and can make similar precursors' binding differ by over 2 eV. The precursor's carbon has no sink in the model's main runs, so any that stays shuts the face, and limits the growth by assumption. A lack of deposition by the precursor alone, or a window's upper end, is therefore no sign that it's stable. In the other limit, if its carbon can also become graphite with no barrier, which may be too easy, the precursor alone first goes on depositing at 475 °C in rev-vdW-DF2. Only bare C atoms and chains become graphite, so any other fragments can jam the face, and delay that by over 100 K. Near or below the simulated amounts of Si*, DFT's layers rebuild the face or react, so their saturation is unsure, and a real face may go on reacting.", "rev-vdW-DF2": 0.0, "r²SCAN+rVV10": 0.0, "optB88-vdW": 0.0, "RPBE": 0.0}, {"member": "NiCp2", "note": "The precursor's carbon has no sink in the model's main runs, so any that stays shuts the face, and limits the growth by assumption. A lack of deposition by the precursor alone, or a window's upper end, is therefore no sign that it's stable. In the other limit, if its carbon can also become graphite with no barrier, which may be too easy, the precursor alone first goes on depositing at 450 °C in rev-vdW-DF2. Only bare C atoms and chains become graphite, so any other fragments can jam the face, and delay that by over 100 K. Near or below the simulated amounts of Si*, DFT's layers rebuild the face or react, so their saturation is unsure, and a real face may go on reacting.", "rev-vdW-DF2": 0.0, "r²SCAN+rVV10": 0.0, "optB88-vdW": 0.0, "RPBE": 0.0}], "agreement": {"margin": 25.0, "all methods but RPBE": {"on_each_member's_sign": {"agree": 0, "disagree": 0, "too_close_to_tell": 13}, "on_each_pair's_order": {"agree": 0, "disagree": 0, "too_close_to_tell": 78}}, "all methods": {"on_each_member's_sign": {"agree": 0, "disagree": 0, "too_close_to_tell": 13}, "on_each_pair's_order": {"agree": 0, "disagree": 0, "too_close_to_tell": 78}}, "r²SCAN+rVV10 against rev-vdW-DF2": {"on_each_member's_sign": {"agree": 0, "disagree": 0, "too_close_to_tell": 13}, "on_each_pair's_order": {"agree": 0, "disagree": 0, "too_close_to_tell": 78}, "mean_difference": 0.0, "mean_absolute_difference_as_percent_of_the_mean_size": null, "mean_absolute_difference_in_changes_between_members_as_percent_of_their_mean_size": null}, "optB88-vdW against rev-vdW-DF2": {"on_each_member's_sign": {"agree": 0, "disagree": 0, "too_close_to_tell": 13}, "on_each_pair's_order": {"agree": 0, "disagree": 0, "too_close_to_tell": 78}, "mean_difference": 0.0, "mean_absolute_difference_as_percent_of_the_mean_size": null, "mean_absolute_difference_in_changes_between_members_as_percent_of_their_mean_size": null}, "RPBE against rev-vdW-DF2": {"on_each_member's_sign": {"agree": 0, "disagree": 0, "too_close_to_tell": 13}, "on_each_pair's_order": {"agree": 0, "disagree": 0, "too_close_to_tell": 78}, "mean_difference": 0.0, "mean_absolute_difference_as_percent_of_the_mean_size": null, "mean_absolute_difference_in_changes_between_members_as_percent_of_their_mean_size": null}}}]}